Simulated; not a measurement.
{"formula": "K2LiAsO4", "space_group": "C2/m", "property": "effective masses", "method": {"name": "r²SCAN without spin–orbit coupling or phonons, as the bare bands' conductivity masses, averaged over each edge's carriers at 300 K", "program": "The DFT code and BoltzTraP2 26.3.1", "known_error": "We have no test on bands as narrow as its holes', whose masses depend strongly on the functional, and whose real carriers often hop as small polarons, while in our tests the electrons' masses of 12 semiconductors were 8% off HSE06's."}, "notes": ["A carrier's mass is the harmonic mean over directions.", "The distance to the next band is the least at one k-point, among the states within 0.1 eV of the edge.", "A density-of-states mass gives the effective density of states at 300 K, and can lie under the conductivity mass where a band isn't parabolic.", "The remaining notes are on the crystal's structure and ground state.", "The gap in r²SCAN is typically 20 to 30% too narrow, by our tests."], "values": {"electron_mass_mₑ": 0.52, "electron_masses_by_direction_mₑ": {"at 18° from the normal to the bc plane": 0.49, "along b": 0.53, "at 18° from c": 0.54}, "electron_density_of_states_mass_mₑ": 0.51, "effective_density_of_conduction_states_at_300_K_per_cm3": 9.2e+18, "conduction_bottom_at": "Γ", "distance_to_the_next_conduction_band_eV": 1.52, "hole_mass_mₑ": 14, "hole_masses_by_direction_mₑ": {"at 16° from c": 7.1, "across that direction": 25}, "hole_density_of_states_mass_mₑ": 11, "effective_density_of_valence_states_at_300_K_per_cm3": 9e+20, "valence_top_at": "Γ", "distance_to_the_next_valence_band_eV": 0.02}, "structure": {"cell": {"a": 8.319, "b": 7.664, "c": 7.507, "beta": 90.37}, "sites": [["K", "4g", 0, 0.2174, 0], ["K", "4i", 0.2934, 0, 0.3182], ["Li", "4h", 0, 0.1826, 0.5], ["As", "4i", 0.2883, 0, 0.7417], ["O", "4i", 0.103, 0, 0.6466], ["O", "4i", 0.2719, 0, 0.9666], ["O", "8j", 0.1104, 0.3199, 0.3245]], "relaxed_in": "r²SCAN", "starting_structure": "a guess, made by putting other elements into another crystal's structure, and relaxing or resizing it with learned potentials"}, "ground_state": {"method": "r²SCAN", "program": "dft", "energy_above_hull_meV_per_atom": 0, "magnetic_order": "none"}, "run_times": {"this_property": ["r²SCAN single point with band energies, 5 runs (16 atoms, 36 k-points): from 5 s (bands at 67 k-points) to 12 s (bands at 320 k-points) on 16 vCPUs (AMD EPYC), summing to 37 s.", "r²SCAN single point with band energies (16 atoms, 36 k-points, bands at 5 k-points): 21 s on 4 vCPUs (Intel Xeon).", "BoltzTraP2, band interpolation and Boltzmann transport (16 atoms, 7 bands, 472 irreducible k-points): 25 s on 4 vCPUs (AMD EPYC).", "Together these used 13 vCPU-minutes."]}}